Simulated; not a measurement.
{"property": "ideal biaxial strength", "host": "NbN", "host_structure": "rock-salt", "load": "biaxial tension in (1 0 0)", "series": ["Ideal strengths of rock-salt NbN", "The ideal strength of rock-salt crystals in biaxial tension in (1 0 0)"], "definition": "The crystal is stretched equally along x and y, in (1 0 0), as in a strained film. It is free along the normal, and its atoms relax. The stress is the mean of xx and yy. The x axis is along [0 1 0]. The ideal strength is the first peak of the true stress against the engineering strain, along a path that keeps the cell's periodicity and the symmetry that the load leaves. It is an upper bound for a crystal with no defects, and real ones usually fail far below it.", "method": "r²SCAN, PBEsol and RPBE each relaxed the crystal and followed its own path, in VASP 6.6.1 (a patched build), in a cell of 2 atoms with 6,859 k-points and Methfessel–Paxton smearing of 0.2 eV. All values are from plane waves to 600 eV and the PAW datasets Nb_sv_GW and N_GW_new. Stresses were corrected for the basis's Pulay stress. An optimiser of ours relaxed whatever the load's symmetry leaves free, until what was left should change the stress by about 1% or 0.02 GPa, though a point, even the peak, can be some 6% high where the crystal is about to give way. The highest point was then nudged, within that symmetry, and relaxed again more tightly. A fall of under 2% or 0.12 GPa isn't counted as a peak. The peak is the highest calculated point, so its strain can be off by half a step, and its stress can be about 2% low. The runs had no spin, and at the highest stress a start from parallel moments found no lower state. There is no spin–orbit coupling, zero-point motion or temperature.", "known_errors": "Values of this sort haven't been checked against measurements. In a sample of cases, a finer k-mesh with less smearing moved most peaks by under 1%, but several metals' by up to 7%. Where a curve pauses, the mesh can also decide whether that pause counts as the first peak, and so change the value severalfold. Single points in a second code, our DFT code, on the same structures gave most peak stresses within 2%, and all over 1 GPa within 6%. A metal's first slope is less certain than its peak. ", "doubts": ["Some of these results are doubtful; see the notes after them."], "peak_stress_GPa": {"r2SCAN": 39.6, "PBEsol": 41.5, "RPBE": 34.2}, "agreement": "The methods span 7.3 GPa, or 19% of their mean size.", "strain_at_the_peak_percent": {"r2SCAN": 14.0, "PBEsol": 14.0, "RPBE": 14.0}, "how_the_path_ends": {"r2SCAN, PBEsol and RPBE": "The stress passes through a smooth peak."}, "earlier_instability": "Whether a distortion that the path forbids sets in earlier wasn't tested.", "peak_stress_over_modulus_under_this_load_r2SCAN": 0.051, "unstrained_crystal": {"space_group": "Fm-3m (225)", "conventional_cell_to_which_the_indices_refer": {"r2SCAN": {"a_ang": 4.411}, "PBEsol": {"a_ang": 4.381}, "RPBE": {"a_ang": 4.442}}, "modulus_under_this_load_from_the_elastic_constants_r2SCAN_GPa": 777, "the_same_from_a_parabola_through_the_path's_first_three_points_r2SCAN_GPa": 784, "structure_r2SCAN": {"cell_ang": [[2.206, 2.206, 0.0], [0.0, 2.206, 2.206], [2.206, 0.0, 2.206]], "atoms_ang": ["Nb 0.000 0.000 0.000", "N 2.206 2.206 2.206"]}}, "path_r2SCAN": {"columns": ["strain_percent", "stress_GPa", "energy_meV_per_atom", "volume_change_percent", "strain_along_z_percent", "the_Nb–N_bond_that_stretches_most_ang"], "rows": ["0.0 | 0.0 | 0.0 | 0.0 | 0.0 | 2.206", "0.8 | 5.89 | 3.2 | 1.3 | -0.3 | 2.223", "2.0 | 13.3 | 19.0 | 3.2 | -0.8 | 2.25", "4.0 | 23.2 | 69.2 | 6.4 | -1.6 | 2.294", "6.0 | 30.4 | 143.9 | 9.7 | -2.4 | 2.338", "8.0 | 35.0 | 235.3 | 13.0 | -3.2 | 2.382", "10.0 | 37.9 | 339.0 | 16.3 | -3.9 | 2.426", "12.0 | 38.9 | 448.5 | 19.6 | -4.7 | 2.47", "14.0 | 39.6 | 561.9 | 23.1 | -5.3 | 2.514", "16.0 | 38.9 | 676.4 | 26.6 | -5.9 | 2.558", "18.0 | 38.0 | 789.4 | 30.2 | -6.5 | 2.603"]}, "path_PBEsol_strain_percent_and_stress_GPa": "0.0 0.02; 0.8 6.22; 2.0 14.1; 4.0 24.5; 6.0 32.1; 8.0 36.9; 10.0 39.9; 12.0 40.9; 14.0 41.5; 16.0 40.9; 18.0 39.8", "path_RPBE_strain_percent_and_stress_GPa": "0.0 0.0; 0.8 5.3; 2.0 12.0; 4.0 20.8; 6.0 27.0; 8.0 30.9; 10.0 33.1; 12.0 33.9; 14.0 34.2; 16.0 33.4", "at_the_highest_stress_r2SCAN": {"space_group": "I4/mmm (139)", "stresses_xx_yy_zz_yz_xz_xy_GPa_tension_positive": [39.6, 39.6, -0.05, 0.0, 0.0, 0.0], "bonds_in_the_cell_with_their_lengths_unstrained_and_here_ang": ["4 Nb–N: 2.21 to 2.51", "2 Nb–N: 2.21 to 2.09"], "structure": {"cell_ang": [[2.514, 2.514, 0.0], [0.0, 2.514, 2.09], [2.514, 0.0, 2.09]], "atoms_ang": ["Nb 0.000 0.000 0.000", "N 2.514 2.514 2.090"]}}, "notes_on_the_results": {"doubts": ["In r²SCAN this structure is unstable, or nearly so, even with no load: its lowest phonon is 10.63i THz at q = (1, 0, 0), and its stiffness's least eigenvalue 65 GPa. So the values are those of a crystal that may distort only as far as its cell and symmetry allow."]}, "run_times": ["r²SCAN relaxation of the crystal, in VASP (2 atoms): 236 s on 16 vCPUs (AMD EPYC).", "r²SCAN relaxations along the path, in VASP (2 atoms): 906 s on 16 vCPUs (AMD EPYC).", "r²SCAN single point at the peak, and a trial of moments, in VASP (2 atoms): 145 s on 16 vCPUs (AMD EPYC).", "r²SCAN phonons and stiffness of the unstrained crystal, in VASP (32 atoms): 1,717 s on 32 vCPUs (AMD EPYC).", "PBEsol relaxation of the crystal, in VASP (2 atoms): 28 s on 16 vCPUs (Intel Xeon).", "PBEsol relaxations along the path, in VASP (2 atoms): 344 s on 16 vCPUs (AMD EPYC).", "RPBE relaxation of the crystal, in VASP (2 atoms): 28 s on 16 vCPUs (AMD EPYC).", "RPBE relaxations along the path, in VASP (2 atoms): 296 s on 16 vCPUs (AMD EPYC)."]}